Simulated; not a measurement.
{"property": "wetting of a surface by a metal: the energies of its first pseudomorphic layers", "metal": "Zr", "substrate": "Mg(0001)", "series": ["Whole layers on Mg(0001), by the metal", "Whole layers of Zr, by the substrate"], "slab": "The slab was cut from the bulk crystal, and its lowest 2 atoms are held. Its cell has 8 atoms.", "method": "Plane-wave PAW DFT in our DFT code, with a dipole correction, a 15×15 k-mesh and 0.15 eV of Gaussian smearing, from which the energies are extrapolated to none. r²SCAN+rVV10 (cutoff 450 eV) chose the structures. PBEsol (420 eV), rev-vdW-DF2 (420 eV) and RPBE (420 eV) relaxed those again wherever they give a value, with no wider search. Each of these has its own lattice constant, with r²SCAN+rVV10's c/a. r²SCAN+rVV10 in VASP (600 eV) gives single points on r²SCAN+rVV10's structures, for which two starts of the spins were tried. In our DFT code each final energy had a search for lower electronic states with collinear spins, which doesn't try every magnetic order. There is no spin–orbit, zero-point or thermal term, and no vibrations were calculated. The free atom is in each method's lowest state, which needn't be the real atom's.", "search": "Each layer has one atom in the face's smallest cell. It was relaxed from each deep hollow of the best stack so far. Each method then relaxed the best again from a shifted start with no symmetry, while the other places may be saddles. The buried layer began as the first, with its atom and the substrate's top one swapped. The face's smallest cell allows nothing with a longer period, such as a slightly denser or looser layer, a dislocation, a ripple, or an alloy or antiferromagnetic order within a layer, any of which could lie lower. The clean face is unreconstructed too, which favours wetting where the real one reconstructs.", "definitions": "A layer's energy is the best stack's with it less the best without it, for each atom, over the unstrained bulk metal. If the first is negative, a whole layer is lower than large islands on this bare surface, so the metal wets it in equilibrium. If it's positive, this pseudomorphic layer alone doesn't wet.", "known_errors": "This method missed our own mark against measurements. In r²SCAN+rVV10 the first layer's sign gave the observed growth in 29 of 35 pairs, and wrongly said 'wets' in 1 and 'does not wet' in 5, while guessing that metals alone are wetted gets 29. Most of the latter misses are cobalt's. Real growth needn't be in equilibrium, and no nitride or carbide was among those pairs. On twelve of their own faces, metals' layers, which should be zero, were within 0.04 eV of it (about 1% of their cohesive energies). The smallest cell can hold a layer that isn't stable. Growing a stack layer by layer can miss a lower one. ", "layers'_energies_over_the_bulk_metal_eV": {"layer 1": {"r²SCAN+rVV10": 0.79, "PBEsol": 0.78, "rev-vdW-DF2": 0.79, "RPBE": 0.71}, "layer 2": {"r²SCAN+rVV10": -0.09, "PBEsol": -0.15, "rev-vdW-DF2": -0.14, "RPBE": -0.14}, "layer 3": {"r²SCAN+rVV10": 0.06, "PBEsol": 0.01, "rev-vdW-DF2": 0.01, "RPBE": 0.03}}, "agreement_on_the_sign": {"layer 1": "all 4 methods agree", "layer 2": "all 4 methods agree", "layer 3": "too close to tell, as a value is within 0.04 eV of zero"}, "first_layer's_change_of_the_surface_energy_J_per_m2": {"r²SCAN+rVV10": 1.44, "PBEsol": 1.43, "rev-vdW-DF2": 1.44, "RPBE": 1.25}, "first_layer's_binding_against_free_atoms_eV": {"r²SCAN+rVV10": 5.17, "PBEsol": 6.01, "rev-vdW-DF2": 5.56, "RPBE": 4.95, "r²SCAN+rVV10 in VASP": 5.16}, "first_layer_buried_under_the_substrate's_top_layer_over_lying_on_it_eV": {"r²SCAN+rVV10": -0.46, "PBEsol": -0.46, "rev-vdW-DF2": -0.47, "RPBE": -0.41, "r²SCAN+rVV10 in VASP": -0.46}, "free_atom's_unpaired_electrons": {"r²SCAN+rVV10": 4.0, "PBEsol": 4.0, "rev-vdW-DF2": 2.0, "RPBE": 2.0, "r²SCAN+rVV10 in VASP": 4.0}, "bulk_metal_cohesive_energy_eV": {"r²SCAN+rVV10": 5.96, "PBEsol": 6.79, "rev-vdW-DF2": 6.35, "RPBE": 5.66}, "in_r²SCAN+rVV10": {"surface_cell_ang": [[3.177, 0.0], [1.588, 2.751]], "bulk_metal": "hcp, with a = 3.234 Å and c = 5.139 Å", "principal_strains_of_the_layers_percent": {"against its own hcp (0001)": [-1.8, -1.8]}, "clean_slab": {"work_function_eV": 3.81}, "with 1 layer": {"neighbours_beneath_from_the_first_layer_up": ["3 Mg at 3.17 Å, and straight above Mg at a depth of 5.15 Å"], "top_layer's_other_places_over_this_one_eV": {"3 Mg at 3.18 Å": 0.05}, "Hirshfeld_moments_from_the_first_layer_up_muB": [0.72], "top_layer's_d_band_centre_within_-10_to_8_eV_of_the_Fermi_level_eV": 1.18, "work_function_eV": 4.26, "atoms_ang": ["Mg 0.000 0.000 2.000", "Mg 3.177 1.834 4.570", "Mg 0.000 0.000 7.129", "Mg 3.177 1.834 9.681", "Mg 0.000 0.000 12.233", "Mg 3.177 1.834 14.779", "Mg 0.000 0.000 17.328", "Mg 3.177 1.834 19.897", "Zr 4.765 2.751 22.481"]}, "with 2 layers": {"neighbours_beneath_from_the_first_layer_up": ["3 Mg at 3.22 Å, and straight above Mg at a depth of 5.21 Å", "3 Zr at 3.06 Å, and straight above Mg at a depth of 5.10 Å"], "top_layer's_other_places_over_this_one_eV": {"3 Zr at 3.06 Å": 0.01}, "Hirshfeld_moments_from_the_first_layer_up_muB": [0.24, -0.98], "top_layer's_d_band_centre_within_-10_to_8_eV_of_the_Fermi_level_eV": 1.37, "work_function_eV": 4.09, "atoms_ang": ["Mg 0.000 0.000 2.000", "Mg 3.177 1.834 4.570", "Mg 0.000 0.000 7.128", "Mg 3.177 1.834 9.678", "Mg 0.000 0.000 12.230", "Mg 3.177 1.834 14.775", "Mg 0.000 0.000 17.321", "Mg 3.177 1.834 19.887", "Zr 4.765 2.751 22.529", "Zr 7.942 4.585 24.982"]}, "with 3 layers": {"neighbours_beneath_from_the_first_layer_up": ["3 Mg at 3.21 Å, and straight above Mg at a depth of 5.20 Å", "3 Zr at 3.21 Å, and straight above Mg at a depth of 5.27 Å", "3 Zr at 3.07 Å, and straight above Zr at a depth of 5.10 Å"], "top_layer's_other_places_over_this_one_eV": {"3 Zr at 3.09 Å": 0.03}, "Hirshfeld_moments_from_the_first_layer_up_muB": [0.0, 0.0, 0.0], "top_layer's_d_band_centre_within_-10_to_8_eV_of_the_Fermi_level_eV": 1.48, "work_function_eV": 4.51, "atoms_ang": ["Mg 0.000 0.000 2.000", "Mg 3.177 1.834 4.570", "Mg 0.000 0.000 7.129", "Mg 3.177 1.835 9.679", "Mg 0.000 0.001 12.233", "Mg 3.177 1.835 14.779", "Mg 0.000 0.001 17.331", "Mg 3.177 1.835 19.897", "Zr 4.765 2.752 22.531", "Zr 7.942 4.586 25.166", "Zr 9.530 5.503 27.626"]}, "with the buried layer": {"top_atoms_ang": ["Mg 3.177 1.834 14.792", "Mg 0.000 0.000 17.353", "Zr 3.177 1.834 19.986", "Mg 4.765 2.751 22.586"]}}, "run_times": ["r²SCAN+rVV10 relaxation of a bulk metal in our DFT code, 2 runs (2 atoms): 15 s each on 8 vCPUs (AMD EPYC).", "r²SCAN+rVV10 relaxation of a clean slab in our DFT code (8 atoms): 35 s on 16 vCPUs (AMD EPYC).", "r²SCAN+rVV10 relaxation of whole layers, with the search for lower states, in our DFT code, 8 runs (9 to 11 atoms): 154 to 757 s each on 8 vCPUs (AMD EPYC, Intel Xeon).", "r²SCAN+rVV10 relaxation of whole layers from a shifted start, with no symmetry, in our DFT code, 4 runs (9 to 11 atoms): 106 to 374 s each on 8 vCPUs (AMD EPYC, Intel Xeon).", "PBEsol relaxation of a bulk metal in our DFT code, 2 runs (2 atoms): 7 to 10 s each on 8 vCPUs (AMD EPYC).", "PBEsol relaxation of a clean slab in our DFT code (8 atoms): 5 s on 16 vCPUs (AMD EPYC).", "PBEsol relaxation of whole layers, with the search for lower states, in our DFT code, 4 runs (9 to 11 atoms): 66 to 108 s each on 8 vCPUs (AMD EPYC).", "PBEsol relaxation of whole layers from a shifted start, with no symmetry, in our DFT code, 4 runs (9 to 11 atoms): 43 to 109 s each on 8 vCPUs (AMD EPYC).", "rev-vdW-DF2 relaxation of a bulk metal in our DFT code, 2 runs (2 atoms): 13 to 14 s each on 8 vCPUs (AMD EPYC).", "rev-vdW-DF2 relaxation of a clean slab in our DFT code (8 atoms): 8 s on 16 vCPUs (AMD EPYC).", "rev-vdW-DF2 relaxation of whole layers, with the search for lower states, in our DFT code, 4 runs (9 to 11 atoms): 129 to 170 s each on 8 vCPUs (AMD EPYC).", "rev-vdW-DF2 relaxation of whole layers from a shifted start, with no symmetry, in our DFT code, 4 runs (9 to 11 atoms): 47 to 115 s each on 8 vCPUs (AMD EPYC).", "RPBE relaxation of a bulk metal in our DFT code, 2 runs (2 atoms): 7 to 9 s each on 8 vCPUs (AMD EPYC).", "RPBE relaxation of a clean slab in our DFT code (8 atoms): 5 s on 16 vCPUs (AMD EPYC).", "RPBE relaxation of whole layers, with the search for lower states, in our DFT code, 4 runs (9 to 11 atoms): 112 to 176 s each on 8 vCPUs (AMD EPYC).", "RPBE relaxation of whole layers from a shifted start, with no symmetry, in our DFT code, 4 runs (9 to 11 atoms): 59 to 94 s each on 8 vCPUs (AMD EPYC, Intel Xeon).", "r²SCAN+rVV10 single point of a clean slab, with the search for lower states, in our DFT code (8 atoms): 29 s on 16 vCPUs (AMD EPYC).", "r²SCAN+rVV10 states of a free atom in our DFT code (1 atoms): 291 s on 8 vCPUs (AMD EPYC).", "PBEsol single point of a clean slab, with the search for lower states, in our DFT code (8 atoms): 26 s on 16 vCPUs (AMD EPYC).", "PBEsol states of a free atom in our DFT code (1 atoms): 100 s on 8 vCPUs (AMD EPYC).", "rev-vdW-DF2 single point of a clean slab, with the search for lower states, in our DFT code (8 atoms): 26 s on 16 vCPUs (AMD EPYC).", "rev-vdW-DF2 states of a free atom in our DFT code (1 atoms): 60 s on 8 vCPUs (AMD EPYC).", "RPBE single point of a clean slab, with the search for lower states, in our DFT code (8 atoms): 23 s on 16 vCPUs (AMD EPYC).", "RPBE states of a free atom in our DFT code (1 atoms): 22 s on 8 vCPUs (AMD EPYC)."]}